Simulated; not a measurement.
{"series": "Rh clusters on bare Si(100), with buckled dimers (p(2×2))", "what_changes": "the number of atoms", "about": "These values are gathered from the members' own records, and the series may have further members that aren't given here. A pair of members is compared in the methods that have both. The methods disagree on it if two put it in opposite orders, each by more than any stated margin, and it's otherwise too close to tell if one is within that margin. Signs are counted likewise. A percentage is null where the mean size is within the margin. Agreement between methods doesn't show that they're right.", "quantities": [{"quantity": "energy per atom over the bulk metal, in eV", "methods_and_checks": ["Slab DFT in our DFT code, on the lowest flat and heaped clusters that a search with learned potentials and DFT found. Each semilocal method relaxed those, and any hybrid's or VASP's values are single points. A positive binding is a gain. One that breaks or much stretches a bond of the slab counts as reacted, and is used only where no other was found, or where most clusters react. A cluster is heaped if an atom sits on top of others, or stands over 1.2 Å above one and clearly further from the slab, so an upright one counts. Any other is called flat, and can be tilted, puckered or even three-dimensional. Either may be a saddle. This method missed our own marks against measurements. In r²SCAN+rVV10, dimers' binding on metals had a median error of 47% (0.09 eV; always guessing the measured median gives 34%), too strong in 6 of 14, with the right sign in 10 of 11 changes over 0.1 eV. Lone atoms' binding, nearly all on metals, had a median error of 26% (0.53 eV; always guessing the measured median gives 15%), too strong in 21 of 26, with the right sign in 48 of 62 changes over 0.1 eV. Whether the flat cluster of six is the lower gave the observed wetting in 50 of 59 pairs, and wrongly said 'wets' in 9 and 'does not wet' in 0, while guessing that metals alone are wetted gets 50. No nitride, silica or passivated face was among these. The search can miss a form's lowest cluster, and the slab, its mesh or a sheet's cell can be too small. A search of twice the effort from another seed, on 25 random pairs whose surface mostly stays intact, ended over 0.1 eV lower for 8 of 129 structures and as much higher for 1 (by at most 1.2 eV, or 11% of that one's binding against free atoms). It found 6 forms that the first hadn't, and missed 3. With a denser mesh (and a metal one layer thicker) or a wider sheet, the binding per atom of 12 clusters of four against free atoms moved by at most 0.09 eV (2%). Heaped less flat moved by at most 0.11 eV (10% of its mean size), but for one case whose new search missed the lowest heap, by 2.0 eV."], "members": [{"member": "2 atoms", "note": "The cluster that the energies use lies wholly beneath the slab's top layer, so they say nothing of how the metal binds to this surface or wets it. In PBEsol its lone adatom is another, from a wider search. The surface reacts, and a lower structure may well have been missed.", "r²SCAN+rVV10": 0.05, "PBEsol": -0.34, "rev-vdW-DF2": 0.06}, {"member": "3 atoms", "note": "The cluster that the energies use lies wholly beneath the slab's top layer, so they say nothing of how the metal binds to this surface or wets it. In PBEsol its lone adatom is another, from a wider search. The surface reacts, and a lower structure may well have been missed.", "r²SCAN+rVV10": -0.56, "PBEsol": -0.8, "rev-vdW-DF2": -0.39}], "agreement": {"margin": 0.04, "all methods": {"on_each_member's_sign": {"agree": 1, "disagree": 1}, "on_each_pair's_order": {"agree": 1, "disagree": 0}}, "PBEsol against r²SCAN+rVV10": {"on_each_member's_sign": {"agree": 1, "disagree": 1}, "on_each_pair's_order": {"agree": 1, "disagree": 0}, "mean_difference": -0.315, "mean_absolute_difference_as_percent_of_the_mean_size": 103.3, "mean_absolute_difference_in_changes_between_members_as_percent_of_their_mean_size": 24.6}, "rev-vdW-DF2 against r²SCAN+rVV10": {"on_each_member's_sign": {"agree": 2, "disagree": 0}, "on_each_pair's_order": {"agree": 1, "disagree": 0}, "mean_difference": 0.09, "mean_absolute_difference_as_percent_of_the_mean_size": 29.5, "mean_absolute_difference_in_changes_between_members_as_percent_of_their_mean_size": 26.2}}}]}